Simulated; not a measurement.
{"formula": "Pd(SO4)2·2H2O", "space_group": "P2_1/c", "property": "effective masses", "method": {"name": "r²SCAN+rVV10 without spin–orbit coupling or phonons, as the bare bands' conductivity masses, averaged over each edge's carriers at 300 K", "program": "The DFT code and BoltzTraP2 26.3.1"}, "notes": ["The layers lie in the bc plane.", "A carrier's mass is the harmonic mean over directions.", "The distance to the next band is the least at one k-point, among the states within 0.1 eV of the edge.", "Coordinates of k are in the reciprocal axes of the conventional cell.", "The remaining notes are on the crystal's structure and ground state.", "In our tests on compounds of Rh, Ir, Pd, Pt or Au with oxygen or a halogen, the gap in r²SCAN+rVV10 was typically 30 to 50% narrower than HSE06's, which may itself be too wide."], "caution": "Some of these results are doubtful; see the notes after them.", "values": {"electron_mass_mₑ": 13, "electron_masses_by_direction_mₑ": {"at 20° from the normal to the ab plane": 8.0, "along b": 15, "at 20° from a": 31}, "electron_mass_within_layers_mₑ": 13, "electron_density_of_states_mass_mₑ": 16, "effective_density_of_conduction_states_at_300_K_per_cm3": 1.5e+21, "conduction_bottom_at": "zone-boundary point k = (0.5, 0, −0.5)", "distance_to_the_next_conduction_band_eV": 0.0, "hole_mass_mₑ": 18, "hole_masses_by_direction_mₑ": {"at 9° from a": 14, "along b": 17, "at 9° from the normal to the ab plane": 26}, "hole_mass_within_layers_mₑ": 19, "hole_density_of_states_mass_mₑ": 17, "effective_density_of_valence_states_at_300_K_per_cm3": 1.8e+21, "valence_top_at": "near k = (0.21, 0, −0.1)", "distance_to_the_next_valence_band_eV": 0.0}, "structure": {"cell": {"a": 6.898, "b": 5.488, "c": 9.236, "beta": 107.32}, "sites": [["Pd", "2a", 0, 0, 0], ["H", "4e", 0.2413, 0.1597, 0.463], ["H", "4e", 0.3647, 0.1484, 0.0896], ["S", "4e", 0.2515, 0.726, 0.2932], ["O", "4e", 0.0524, 0.6368, 0.3145], ["O", "4e", 0.1895, 0.7539, 0.62], ["O", "4e", 0.2308, 0.2327, 0.0477], ["O", "4e", 0.315, 0.541, 0.8632], ["O", "4e", 0.4061, 0.5386, 0.3346]], "relaxed_in": "r²SCAN+rVV10", "starting_structure": "a guess, made by putting other elements into another crystal's structure, and relaxing or resizing it with learned potentials"}, "ground_state": {"method": "r²SCAN+rVV10", "program": "dft", "energy_above_hull_meV_per_atom": 0, "magnetic_order": "none"}, "notes_on_the_results": {"notes": ["Two bands meet at the conduction bottom, to within 5 meV."], "on_the_method": {"known_error": "We have no test on bands as narrow as its electrons' and holes', whose masses depend strongly on the functional, and whose real carriers often hop as small polarons."}}, "run_times": {"this_property": ["r²SCAN+rVV10 single point with band energies, 6 runs (34 atoms, 36 k-points): from 13 s (bands at 2 k-points) to 41 s (bands at 320 k-points) on 16 vCPUs (Intel Xeon), summing to 2.8 min.", "BoltzTraP2, band interpolation and Boltzmann transport (34 atoms, 12 bands, 389 irreducible k-points): 7 s on 4 vCPUs (Intel Xeon).", "Together these used 44 vCPU-minutes."]}}